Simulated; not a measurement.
{"formula": "Eu3PuO6", "space_group": "R-3", "property": "a calculation that gave no result", "of": {"calculation": "relaxation and ground state"}, "method": {"name": "r²SCAN", "program": "dft"}, "structure": {"left_out_as_possibly_compressed": true, "relaxed_in": null, "starting_structure": "a guess, made by putting other elements into another crystal's structure, and relaxing or resizing it with learned potentials"}, "notes_on_the_results": {"notes": ["It was stopped before it finished."]}, "run_times": {"relaxation_and_ground_state": ["The learned potential PET-OMat, first guess at the structure, which DFT may not use (20 atoms): 8 s on 4 vCPUs (AMD EPYC).", "r²SCAN single point, 2 runs (20 atoms, spin-polarised): 4.3 min (54 k-points, light settings) and 11 min (32 k-points) on 4 vCPUs (Intel Xeon).", "r²SCAN single point, 44 runs (spin-polarised): from 92 s (20 atoms, 100 k-points, light settings) to 1.8 h (40 atoms, 54 k-points, light settings) on 16 vCPUs (Intel Xeon), summing to 18 h.", "r²SCAN single point, 2 runs (20 atoms, spin-polarised): 47 min (250 k-points) and 2.5 h (320 k-points) on 32 vCPUs (Intel Xeon).", "r²SCAN relaxation, 3 runs (20 atoms, spin-polarised): from 6.3 min (128 k-points, 5 steps) to 15 min (128 k-points, 11 steps) on 16 vCPUs (Intel Xeon), summing to 36 min.", "r²SCAN relaxation, 3 runs (20 atoms, spin-polarised): from 23 min (320 k-points, 5 steps) to 2.7 h (126 k-points, 14 steps) on 32 vCPUs (Intel Xeon), summing to 4.7 h.", "r²SCAN single point, with its SCF unconverged, 9 runs (spin-polarised): from 3.9 min (20 atoms, 100 k-points, light settings) to 90 min (40 atoms, 160 k-points) on 16 vCPUs (Intel Xeon), summing to 4.6 h.", "r²SCAN relaxation, with its SCF unconverged, 5 runs (spin-polarised): from 5.3 min to 37 min (both of those: 20 atoms, 320 k-points) on 16 vCPUs (Intel Xeon), summing to 78 min.", "r²SCAN relaxation, unfinished (40 atoms, 60 k-points, spin-polarised): 5.0 h on 32 vCPUs (Intel Xeon).", "r²SCAN single point, out of memory (40 atoms, 160 k-points, spin-polarised): 5 s on 32 vCPUs (Intel Xeon).", "Together these used 815 vCPU-hours."]}}